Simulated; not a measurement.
{"material": "I-4 InPS₄(100) on Pnnm CaCl₂(110)", "family": "junctions of semiconductors and insulators", "design": {"substrate": "CaCl2", "film": "InPS4", "fit": 1}, "method": "One abrupt interface between two stoichiometric slabs in vacuum, at 0 K, with the film strained to the substrate. Indices are on the axes of each space group's standard setting. Each crystal was relaxed beforehand in r²SCAN+rVV10 in VASP. The learned potential PET-MAD ranked its faces and endings, and with D3 chose the arrangement, and but for magnetic metals and some other magnets set the film's thinning and inner displacements and each slab's far face, which DFT holds as they are. r²SCAN+rVV10 in our DFT code (PAW, 480 eV, dipole correction) relaxed up to 6 Å on each side of the interface, and the same atoms of each slab alone, for up to three pairs of endings. The values are those of the pair with the highest work of separation less the cost of its two cuts, which is the potential's less what the bare slabs gain in DFT. Band edges are those of the unstrained bulk crystals in HSE06, plus any spin–orbit shift from r²SCAN in VASP, lined up by the atoms' potentials in each slab's middle, and followed to the interface along any field there.", "check_against_measurements": {"summary": "The valence offsets were compared with published measurements on 103 pairs, whatever face was measured, and the conduction offsets on 40, many of them derived from measured gaps. They were 0.91 and 0.93 eV off (root mean square). Half of the valence offsets were within 0.38 eV, but 19 missed by over 1 eV, and the worst by 3.9 eV. Sorted afterwards, those with a face that is said to be made neutral by a partly filled plane, or with a warning of a field, did no better than predicting no change, and those with a gap of over 6 eV were about 1.2 eV off. The work and the dipole are unchecked. About a fifth of the library was added after this comparison: most of its magnets, ordered alloys and semimetals, every crystal of over 24 atoms, and those with Pr, Nd or a noble gas.", "properties": {"valence offset": {"bar": "missed, with a mean error in a change of 0.92 eV, against a bar of 0.35 and 1.76 for predicting no change", "least_change_taken_as_resolved": "0.95 eV"}, "conduction offset": {"bar": "missed, with a mean error in a change of 0.70 eV, against a bar of 0.35 and 1.42 for predicting no change", "least_change_taken_as_resolved": "0.95 eV"}}}, "known_limit": "Our DFT code often warns that a k-mesh, which is shifted off Γ, lacks the crystal's symmetry. For 107 bulk crystals with that warning, the HSE06 gaps were within 0.1 eV of VASP's. Its effect on the slabs is untested.", "warnings": ["Nothing tests how far the two crystals would react in time, or whether this interface could be grown. Other faces, endings or oxygen contents can give very different values."], "caution": "Some of these results are doubtful; see the notes after them.", "substrate": {"formula": "CaCl2", "space_group": "Pnnm", "lattice_lengths_A": [6.204, 6.471, 4.142], "face": "(110)", "cells_in_the_ending": 1, "outer_planes_before_relaxing": "Cl, Ca₂Cl at 1.7 Å, Cl at 2.1 Å", "on_the_relaxed_bare_face": "each element's outermost atom lies at a depth of 0.0 Å for Cl and 1.6 Å for Ca", "hse06_gap_eV": 7.04, "r2scan_rvv10_gap_without_spin_orbit_coupling_eV": 6.0, "spin_orbit_coupling_included": false, "bare_ionisation_energy_eV": 8.96, "bare_electron_affinity_eV": 1.92}, "film": {"formula": "InPS4", "space_group": "I-4", "lattice_lengths_A": [5.637, 5.637, 9.058], "face": "(100)", "cells_in_the_ending": 1, "outer_planes_before_relaxing": "S₂, InP at 1.3 Å, S₂ at 2.6 Å, S₂ at 2.9 Å (the cut goes through a plane of S₃, and leaves it partly filled, with S₂)", "on_the_relaxed_bare_face": "each element's outermost atom lies at a depth of 0.0 Å for S, 1.1 Å for P and 2.0 Å for In", "note": "The lattice lengths are the unstrained crystal's, and the bare levels the strained film's.", "hse06_gap_eV": 3.47, "r2scan_rvv10_gap_without_spin_orbit_coupling_eV": 2.81, "spin_orbit_coupling_included": true, "bare_ionisation_energy_eV": 7.34, "bare_electron_affinity_eV": 3.87}, "fit": "3 cells of InPS₄(100) on 4 of CaCl₂(110), with [001] along [1-10], in 148.5 Å² and 246 atoms; the film is strained by −1.0% and −2.0% in the plane and +1.5% along its normal", "values": {"valence_offset_eV": 1.64, "conduction_offset_eV": -1.94, "work_of_separation_J_per_m2": 0.44, "shortest_distance_across_A": 2.49, "interface_dipole_eV": 0.02, "alignment": "straddling (type I), with the lower conduction edge in InPS₄ and the higher valence edge in InPS₄"}, "standard_errors": {}, "definitions": {"valence_offset_eV": "The film's valence edge less the substrate's.", "conduction_offset_eV": "The film's conduction edge less the substrate's.", "work_of_separation_J_per_m2": "The energy to part the interface into two relaxed slabs, with the film still strained.", "shortest_distance_across_A": "The shortest distance between an atom of the substrate and one of the film.", "interface_dipole_eV": "How far joining raises the film's levels against the substrate's, from where a common vacuum level puts them."}, "search": ["the learned potential PET-MAD, with D3's dispersion, relaxed 32 placings, and has a work of separation of 0.44 J/m² for this one", "CaCl₂ ends, before relaxing and in one cell of its face, in Cl, Ca₂Cl at 1.7 Å, Cl at 2.1 Å", "InPS₄ ends, before relaxing and in one cell of its face, in S₂, InP at 1.3 Å, S₂ at 2.6 Å, S₂ at 2.9 Å (the cut goes through a plane of S₃, and leaves it partly filled, with S₂)"], "other_endings": [], "bonding": "shortest distance across 2.49 Å (In–Cl, the film's atom first); contacts within 1.17 times their covalent radii and 0.7 Å of both atoms' shortest: In–Cl 2.0 per nm² at 2.49–2.61 Å, S–Ca 4.0 per nm² at 2.83–3.23 Å", "structure": {"cell_A": [[0.0, 8.964, 0.0], [-16.57, 0.0, 0.0], [0.0, 0.0, 56.0]], "symbols": "Cl Cl Ca Ca Cl Cl Cl Cl Ca Ca Cl Cl Cl Cl Ca Ca Cl Cl Cl Cl Ca Ca Cl Cl Cl Cl Ca Ca Cl Cl Cl Cl Ca Ca Cl Cl Cl Cl Ca Ca Cl Cl Cl Cl Ca Ca Cl Cl Cl Cl Ca Ca Cl Cl Cl Cl Ca Ca Cl Cl Cl Cl Ca Ca Cl Cl Cl Cl Ca Ca Cl Cl Cl Cl Ca Ca Cl Cl Cl Cl Ca Ca Cl Cl Cl Cl Ca Ca Cl Cl Cl Cl Ca Ca Cl Cl Cl Cl Ca Ca Cl Cl Cl Cl Ca Ca Cl Cl Cl Cl Ca Ca Cl Cl Cl Cl Ca Ca Cl Cl S S In P S S S S In P S S S S In P S S S S In P S S S S In P S S S S In P S S S S In P S S S S In P S S S S In P S S S S In P S S S S In P S S S S In P S S S S In P S S S S In P S S S S In P S S S S In P S S S S In P S S S S In P S S S S In P S S S S In P S S S S In P S S", "substrate_atoms": 120, "positions_from_the_learned_potential_A": [[-12.43, 4.21, 7.05], [-10.36, 0.99, 8.19], [-12.43, 8.3, 8.85], [-10.36, 3.8, 8.67], [-10.36, 6.58, 9.14], [-12.43, 3.45, 10.52], [-12.43, 8.75, 11.47], [-10.36, 5.68, 12.94], [-12.43, 3.91, 13.22], [-10.36, 8.4, 13.22], [-10.36, 2.15, 13.5], [-12.43, 8.19, 15.0], [-12.43, 4.31, 15.93], [-10.36, 1.39, 17.42], [-12.43, 8.59, 17.7], [-10.36, 4.1, 17.7], [-10.36, 6.82, 17.98], [-12.43, 3.9, 19.48], [-12.43, 0.02, 20.4], [-10.36, 6.06, 21.9], [-12.43, 4.29, 22.18], [-10.36, 8.78, 22.18], [-10.36, 2.53, 22.46], [-12.42, 8.46, 23.93], [-12.46, 4.56, 24.82], [-10.38, 1.39, 26.34], [-12.51, 8.64, 26.75], [-10.51, 4.09, 26.59], [-10.26, 6.84, 26.46], [-12.51, 3.57, 28.29], [-8.29, 4.21, 7.05], [-6.21, 0.99, 8.19], [-8.29, 8.3, 8.85], [-6.22, 3.8, 8.67], [-6.21, 6.58, 9.14], [-8.29, 3.45, 10.52], [-8.28, 8.75, 11.47], [-6.21, 5.68, 12.94], [-8.28, 3.91, 13.22], [-6.21, 8.4, 13.22], [-6.21, 2.15, 13.5], [-8.28, 8.19, 15.0], [-8.28, 4.31, 15.93], [-6.21, 1.39, 17.42], [-8.28, 8.59, 17.7], [-6.21, 4.1, 17.7], [-6.21, 6.82, 17.98], [-8.28, 3.9, 19.48], [-8.28, 0.02, 20.4], [-6.21, 6.06, 21.9], [-8.28, 4.29, 22.18], [-6.21, 8.78, 22.18], [-6.21, 2.53, 22.46], [-8.27, 8.69, 23.92], [-8.26, 4.25, 24.98], [-6.24, 1.64, 26.99], [-8.23, 8.64, 26.69], [-6.18, 4.41, 26.67], [-6.01, 7.03, 25.98], [-9.11, 4.26, 28.92], [-4.14, 4.21, 7.05], [-2.07, 0.99, 8.19], [-4.14, 8.3, 8.85], [-2.07, 3.8, 8.67], [-2.07, 6.58, 9.14], [-4.14, 3.45, 10.52], [-4.14, 8.75, 11.47], [-2.07, 5.68, 12.94], [-4.14, 3.91, 13.22], [-2.07, 8.4, 13.22], [-2.07, 2.15, 13.5], [-4.14, 8.19, 15.0], [-4.14, 4.31, 15.93], [-2.07, 1.39, 17.42], [-4.14, 8.59, 17.7], [-2.07, 4.1, 17.7], [-2.07, 6.82, 17.98], [-4.14, 3.9, 19.48], [-4.14, 0.02, 20.4], [-2.07, 6.06, 21.9], [-4.14, 4.29, 22.18], [-2.07, 8.78, 22.18], [-2.07, 2.53, 22.46], [-4.14, 0.08, 23.88], [-4.08, 4.12, 25.03], [-1.89, 1.69, 26.79], [-4.07, 8.95, 26.56], [-2.02, 4.49, 26.84], [-2.2, 7.07, 25.98], [-4.24, 4.6, 28.65], [-0.0, 4.21, 7.05], [-14.5, 0.99, 8.19], [-0.0, 8.3, 8.85], [-14.5, 3.8, 8.67], [-14.5, 6.58, 9.14], [-0.0, 3.45, 10.52], [-0.0, 8.75, 11.47], [-14.5, 5.68, 12.94], [0.0, 3.91, 13.22], [-14.5, 8.4, 13.22], [-14.5, 2.15, 13.5], [0.0, 8.19, 15.0], [0.0, 4.31, 15.93], [-14.5, 1.39, 17.42], [0.0, 8.59, 17.7], [-14.5, 4.1, 17.7], [-14.5, 6.82, 17.98], [0.0, 3.9, 19.48], [0.0, 0.02, 20.4], [-14.5, 6.06, 21.9], [0.0, 4.29, 22.18], [-14.5, 8.78, 22.18], [-14.5, 2.53, 22.46], [-0.01, 8.6, 23.91], [-0.09, 4.36, 24.95], [-14.55, 1.44, 26.03], [-16.55, 8.67, 26.69], [-14.45, 4.09, 26.56], [-14.62, 6.82, 26.49], [-16.3, 4.01, 28.63], [-8.79, 6.87, 48.95], [-6.41, 0.25, 48.81], [-4.6, 6.56, 46.92], [-7.62, 8.12, 47.8], [-9.11, 0.12, 46.62], [-6.85, 6.97, 46.21], [-6.12, 2.44, 46.09], [-9.17, 4.55, 45.81], [-7.83, 1.2, 44.74], [-5.06, 3.53, 44.73], [-6.4, 4.64, 43.66], [-9.51, 2.44, 43.37], [-8.92, 6.93, 43.23], [-6.49, 0.1, 42.96], [-5.07, 5.7, 41.86], [-7.83, 7.99, 41.86], [-9.18, 0.1, 40.77], [-6.75, 6.92, 40.51], [-6.15, 2.44, 40.37], [-9.25, 4.58, 40.1], [-7.83, 1.22, 39.0], [-5.07, 3.51, 39.0], [-6.41, 4.59, 37.91], [-9.51, 2.44, 37.64], [-8.92, 6.93, 37.51], [-6.49, 0.1, 37.24], [-5.07, 5.7, 36.14], [-7.83, 7.99, 36.14], [-9.18, 0.1, 35.05], [-6.77, 6.9, 34.79], [-6.16, 2.48, 34.63], [-9.27, 4.58, 34.37], [-7.82, 1.21, 33.3], [-5.09, 3.54, 33.25], [-6.45, 4.61, 32.15], [-9.53, 2.38, 31.95], [-8.96, 6.91, 31.78], [-6.53, 0.05, 31.53], [-5.17, 6.08, 30.63], [-8.0, 8.09, 30.42], [-9.15, 0.29, 29.31], [-6.86, 6.98, 29.08], [-14.31, 6.87, 48.95], [-11.93, 0.25, 48.81], [-10.12, 6.56, 46.92], [-13.14, 8.12, 47.8], [-14.64, 0.12, 46.62], [-12.37, 6.97, 46.21], [-11.65, 2.44, 46.09], [-14.69, 4.55, 45.81], [-13.35, 1.2, 44.74], [-10.58, 3.53, 44.73], [-11.92, 4.64, 43.66], [-15.04, 2.44, 43.37], [-14.44, 6.93, 43.23], [-12.01, 0.1, 42.96], [-10.59, 5.7, 41.86], [-13.36, 7.99, 41.86], [-14.7, 0.1, 40.77], [-12.28, 6.92, 40.51], [-11.68, 2.44, 40.37], [-14.77, 4.58, 40.1], [-13.35, 1.22, 39.0], [-10.6, 3.51, 39.0], [-11.94, 4.59, 37.91], [-15.04, 2.44, 37.64], [-14.44, 6.93, 37.51], [-12.01, 0.1, 37.24], [-10.59, 5.7, 36.14], [-13.36, 7.99, 36.14], [-14.7, 0.1, 35.05], [-12.29, 6.9, 34.79], [-11.71, 2.42, 34.64], [-14.78, 4.58, 34.37], [-13.36, 1.2, 33.25], [-10.6, 3.48, 33.28], [-11.94, 4.52, 32.14], [-15.05, 2.43, 31.89], [-14.43, 6.84, 31.66], [-12.03, 0.0, 31.55], [-10.56, 5.64, 30.42], [-13.39, 8.04, 30.33], [-14.39, 0.28, 29.12], [-12.25, 6.86, 29.07], [-3.27, 6.87, 48.95], [-0.89, 0.25, 48.81], [-15.64, 6.56, 46.92], [-2.1, 8.12, 47.8], [-3.59, 0.12, 46.62], [-1.33, 6.97, 46.21], [-0.6, 2.44, 46.09], [-3.65, 4.55, 45.81], [-2.31, 1.2, 44.74], [-16.1, 3.53, 44.73], [-0.87, 4.64, 43.66], [-3.99, 2.44, 43.37], [-3.39, 6.93, 43.23], [-0.96, 0.1, 42.96], [-16.12, 5.7, 41.86], [-2.31, 7.99, 41.86], [-3.65, 0.1, 40.77], [-1.23, 6.92, 40.51], [-0.63, 2.44, 40.37], [-3.73, 4.58, 40.1], [-2.31, 1.22, 39.0], [-16.12, 3.51, 39.0], [-0.89, 4.59, 37.91], [-3.99, 2.44, 37.64], [-3.39, 6.93, 37.51], [-0.96, 0.1, 37.24], [-16.12, 5.7, 36.14], [-2.31, 7.99, 36.14], [-3.65, 0.1, 35.05], [-1.24, 6.91, 34.78], [-0.62, 2.38, 34.63], [-3.74, 4.64, 34.33], [-2.33, 1.23, 33.25], [-16.12, 3.47, 33.29], [-0.95, 4.55, 32.26], [-4.03, 2.45, 31.9], [-3.16, 6.84, 31.78], [-1.02, 0.28, 31.34], [-16.27, 5.74, 30.51], [-2.39, 8.11, 30.34], [-3.84, 0.05, 29.35], [-1.2, 7.02, 29.02]], "relaxed_positions_A": [[-12.43, 4.21, 7.05], [-10.36, 0.99, 8.19], [-12.43, 8.3, 8.85], [-10.36, 3.8, 8.67], [-10.36, 6.58, 9.14], [-12.43, 3.45, 10.52], [-12.43, 8.75, 11.47], [-10.36, 5.68, 12.94], [-12.43, 3.91, 13.22], [-10.36, 8.4, 13.22], [-10.36, 2.15, 13.5], [-12.43, 8.19, 15.0], [-12.43, 4.31, 15.93], [-10.36, 1.39, 17.42], [-12.43, 8.59, 17.7], [-10.36, 4.1, 17.7], [-10.36, 6.82, 17.98], [-12.43, 3.9, 19.48], [-12.43, 0.02, 20.4], [-10.36, 6.06, 21.9], [-12.43, 4.29, 22.18], [-10.36, 8.78, 22.18], [-10.36, 2.53, 22.46], [-12.43, 8.46, 23.95], [-12.46, 4.55, 24.83], [-10.38, 1.38, 26.37], [-12.5, 8.63, 26.73], [-10.51, 4.08, 26.59], [-10.27, 6.84, 26.49], [-12.51, 3.6, 28.31], [-8.29, 4.21, 7.05], [-6.21, 0.99, 8.19], [-8.29, 8.3, 8.85], [-6.22, 3.8, 8.67], [-6.21, 6.58, 9.14], [-8.29, 3.45, 10.52], [-8.28, 8.75, 11.47], [-6.21, 5.68, 12.94], [-8.28, 3.91, 13.22], [-6.21, 8.4, 13.22], [-6.21, 2.15, 13.5], [-8.28, 8.19, 15.0], [-8.28, 4.31, 15.93], [-6.21, 1.39, 17.42], [-8.28, 8.59, 17.7], [-6.21, 4.1, 17.7], [-6.21, 6.82, 17.98], [-8.28, 3.9, 19.48], [-8.28, 0.02, 20.4], [-6.21, 6.06, 21.9], [-8.28, 4.29, 22.18], [-6.21, 8.78, 22.18], [-6.21, 2.53, 22.46], [-8.27, 8.69, 23.94], [-8.27, 4.23, 25.0], [-6.24, 1.63, 26.99], [-8.23, 8.63, 26.69], [-6.17, 4.36, 26.62], [-6.01, 7.01, 26.01], [-9.09, 4.29, 28.94], [-4.14, 4.21, 7.05], [-2.07, 0.99, 8.19], [-4.14, 8.3, 8.85], [-2.07, 3.8, 8.67], [-2.07, 6.58, 9.14], [-4.14, 3.45, 10.52], [-4.14, 8.75, 11.47], [-2.07, 5.68, 12.94], [-4.14, 3.91, 13.22], [-2.07, 8.4, 13.22], [-2.07, 2.15, 13.5], [-4.14, 8.19, 15.0], [-4.14, 4.31, 15.93], [-2.07, 1.39, 17.42], [-4.14, 8.59, 17.7], [-2.07, 4.1, 17.7], [-2.07, 6.82, 17.98], [-4.14, 3.9, 19.48], [-4.14, 0.02, 20.4], [-2.07, 6.06, 21.9], [-4.14, 4.29, 22.18], [-2.07, 8.78, 22.18], [-2.07, 2.53, 22.46], [-4.15, 0.06, 23.89], [-4.06, 4.1, 25.03], [-1.9, 1.68, 26.79], [-4.08, 8.93, 26.55], [-2.01, 4.46, 26.82], [-2.21, 7.05, 26.0], [-4.25, 4.57, 28.65], [-0.0, 4.21, 7.05], [-14.5, 0.99, 8.19], [-0.0, 8.3, 8.85], [-14.5, 3.8, 8.67], [-14.5, 6.58, 9.14], [-0.0, 3.45, 10.52], [-0.0, 8.75, 11.47], [-14.5, 5.68, 12.94], [0.0, 3.91, 13.22], [-14.5, 8.4, 13.22], [-14.5, 2.15, 13.5], [0.0, 8.19, 15.0], [0.0, 4.31, 15.93], [-14.5, 1.39, 17.42], [0.0, 8.59, 17.7], [-14.5, 4.1, 17.7], [-14.5, 6.82, 17.98], [0.0, 3.9, 19.48], [0.0, 0.02, 20.4], [-14.5, 6.06, 21.9], [0.0, 4.29, 22.18], [-14.5, 8.78, 22.18], [-14.5, 2.53, 22.46], [-0.01, 8.59, 23.91], [-0.08, 4.35, 24.95], [-14.55, 1.44, 26.07], [-16.57, 8.66, 26.65], [-14.44, 4.08, 26.55], [-14.63, 6.81, 26.55], [-16.3, 4.01, 28.64], [-8.82, 6.87, 48.94], [-6.44, 0.25, 48.79], [-4.62, 6.56, 46.9], [-7.64, 8.13, 47.78], [-9.14, 0.13, 46.61], [-6.87, 6.98, 46.2], [-6.15, 2.44, 46.07], [-9.2, 4.56, 45.79], [-7.85, 1.21, 44.73], [-5.08, 3.53, 44.71], [-6.42, 4.64, 43.65], [-9.54, 2.44, 43.35], [-8.94, 6.93, 43.22], [-6.51, 0.1, 42.95], [-5.09, 5.7, 41.85], [-7.86, 7.99, 41.85], [-9.2, 0.11, 40.75], [-6.78, 6.92, 40.49], [-6.18, 2.45, 40.36], [-9.28, 4.59, 40.09], [-7.86, 1.22, 38.99], [-5.1, 3.51, 38.99], [-6.44, 4.59, 37.89], [-9.54, 2.44, 37.63], [-8.94, 6.93, 37.49], [-6.51, 0.1, 37.23], [-5.09, 5.7, 36.13], [-7.86, 7.99, 36.13], [-9.2, 0.11, 35.03], [-6.78, 6.91, 34.77], [-6.16, 2.48, 34.64], [-9.26, 4.58, 34.38], [-7.83, 1.23, 33.3], [-5.09, 3.54, 33.26], [-6.47, 4.61, 32.16], [-9.54, 2.4, 31.93], [-8.94, 6.9, 31.81], [-6.52, 0.07, 31.56], [-5.16, 6.03, 30.62], [-7.99, 8.1, 30.44], [-9.15, 0.28, 29.32], [-6.83, 7.01, 29.1], [-14.34, 6.87, 48.94], [-11.96, 0.25, 48.79], [-10.15, 6.56, 46.9], [-13.17, 8.13, 47.78], [-14.66, 0.13, 46.61], [-12.4, 6.98, 46.2], [-11.67, 2.44, 46.07], [-14.72, 4.56, 45.79], [-13.38, 1.21, 44.73], [-10.61, 3.53, 44.71], [-11.94, 4.64, 43.65], [-15.06, 2.44, 43.35], [-14.46, 6.93, 43.22], [-12.04, 0.1, 42.95], [-10.62, 5.7, 41.85], [-13.38, 7.99, 41.85], [-14.72, 0.11, 40.75], [-12.3, 6.92, 40.49], [-11.7, 2.45, 40.36], [-14.8, 4.59, 40.09], [-13.38, 1.22, 38.99], [-10.62, 3.51, 38.99], [-11.96, 4.59, 37.89], [-15.06, 2.44, 37.63], [-14.46, 6.93, 37.49], [-12.04, 0.1, 37.23], [-10.62, 5.7, 36.13], [-13.38, 7.99, 36.13], [-14.72, 0.11, 35.03], [-12.31, 6.91, 34.77], [-11.72, 2.44, 34.65], [-14.78, 4.58, 34.37], [-13.37, 1.21, 33.25], [-10.61, 3.48, 33.29], [-11.95, 4.53, 32.14], [-15.06, 2.45, 31.89], [-14.41, 6.83, 31.68], [-12.01, 0.0, 31.59], [-10.55, 5.64, 30.42], [-13.38, 8.05, 30.35], [-14.39, 0.3, 29.16], [-12.22, 6.9, 29.08], [-3.29, 6.87, 48.94], [-0.91, 0.25, 48.79], [-15.67, 6.56, 46.9], [-2.12, 8.13, 47.78], [-3.62, 0.13, 46.61], [-1.35, 6.98, 46.2], [-0.63, 2.44, 46.07], [-3.67, 4.56, 45.79], [-2.33, 1.21, 44.73], [-16.13, 3.53, 44.71], [-0.9, 4.64, 43.65], [-4.02, 2.44, 43.35], [-3.42, 6.93, 43.22], [-0.99, 0.1, 42.95], [-16.14, 5.7, 41.85], [-2.34, 7.99, 41.85], [-3.68, 0.11, 40.75], [-1.25, 6.92, 40.49], [-0.66, 2.45, 40.36], [-3.75, 4.59, 40.09], [-2.33, 1.22, 38.99], [-16.14, 3.51, 38.99], [-0.92, 4.59, 37.89], [-4.02, 2.44, 37.63], [-3.42, 6.93, 37.49], [-0.99, 0.1, 37.23], [-16.14, 5.7, 36.13], [-2.34, 7.99, 36.13], [-3.68, 0.11, 35.03], [-1.25, 6.92, 34.76], [-0.63, 2.39, 34.65], [-3.74, 4.64, 34.34], [-2.33, 1.24, 33.25], [-16.12, 3.48, 33.29], [-0.96, 4.56, 32.25], [-4.03, 2.46, 31.9], [-3.18, 6.84, 31.78], [-1.01, 0.26, 31.38], [-16.24, 5.75, 30.52], [-2.4, 8.11, 30.35], [-3.83, 0.08, 29.37], [-1.18, 7.03, 29.04]], "largest_force_eV_per_A": 0.072}, "notes_on_the_results": {"warnings": ["InPS₄'s bare levels, and so the dipole, are those of its partly filled plane, and may be far from a real surface's. So may the line-up, where the crystals hardly bond.", "The crystals have begun to react or mix, and the values include that. These atoms have lost at least half of their shortest bonds to their own crystal, and are bonded to the other: 1 Cl of CaCl₂ (from Ca to In)."]}, "run_times": ["structure search with the learned potential PET-MAD and D3 (246 atoms): 568 s on 16 vCPUs (AMD EPYC).", "r²SCAN+rVV10 potentials and edges of a bulk crystal in our DFT code, 2 runs (6 atoms): 4 to 9 s each on 16 vCPUs (AMD EPYC).", "HSE06 band edges of a bulk crystal in our DFT code, 2 runs (6 atoms): 8 to 31 s each on 16 vCPUs (AMD EPYC, Intel Xeon).", "r²SCAN+rVV10 relaxation of a slab in our DFT code, 3 runs (120 to 246 atoms): 52 to 586 s each on 16 vCPUs (AMD EPYC).", "r²SCAN+rVV10 single point of a slab in our DFT code (246 atoms): 313 s on 60 vCPUs (AMD EPYC).", "r²SCAN+rVV10 single point of a slab in our DFT code, 2 runs (120 to 126 atoms): 160 to 367 s each on 16 vCPUs (Intel Xeon)."]}